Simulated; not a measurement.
{"material": "Pm-3m CsBr(110) on Fm-3m BaSe(100)", "family": "junctions of semiconductors and insulators", "design": {"substrate": "BaSe", "film": "CsBr", "fit": 1}, "method": "One abrupt interface between two stoichiometric slabs in vacuum, at 0 K, with the film strained to the substrate. Indices are on the axes of each space group's standard setting. Each crystal was relaxed beforehand in r²SCAN+rVV10 in VASP. The learned potential PET-MAD ranked its faces and endings, and with D3 chose the arrangement, and but for magnetic metals and some other magnets set the film's thinning and inner displacements and each slab's far face, which DFT holds as they are. r²SCAN+rVV10 in our DFT code (PAW, 480 eV, dipole correction) relaxed up to 6 Å on each side of the interface, and the same atoms of each slab alone, for up to three pairs of endings. The values are those of the pair with the highest work of separation less the cost of its two cuts, which is the potential's less what the bare slabs gain in DFT. Band edges are those of the unstrained bulk crystals in HSE06, plus any spin–orbit shift from r²SCAN in VASP, lined up by the atoms' potentials in each slab's middle, and followed to the interface along any field there.", "check_against_measurements": {"summary": "The valence offsets were compared with published measurements on 103 pairs, whatever face was measured, and the conduction offsets on 40, many of them derived from measured gaps. They were 0.91 and 0.93 eV off (root mean square). Half of the valence offsets were within 0.38 eV, but 19 missed by over 1 eV, and the worst by 3.9 eV. Sorted afterwards, those with a face that is said to be made neutral by a partly filled plane, or with a warning of a field, did no better than predicting no change, and those with a gap of over 6 eV were about 1.2 eV off. The work and the dipole are unchecked. About a fifth of the library was added after this comparison: most of its magnets, ordered alloys and semimetals, every crystal of over 24 atoms, and those with Pr, Nd or a noble gas.", "properties": {"valence offset": {"bar": "missed, with a mean error in a change of 0.92 eV, against a bar of 0.35 and 1.76 for predicting no change", "least_change_taken_as_resolved": "0.95 eV"}, "conduction offset": {"bar": "missed, with a mean error in a change of 0.70 eV, against a bar of 0.35 and 1.42 for predicting no change", "least_change_taken_as_resolved": "0.95 eV"}}}, "known_limit": "Our DFT code often warns that a k-mesh, which is shifted off Γ, lacks the crystal's symmetry. For 107 bulk crystals with that warning, the HSE06 gaps were within 0.1 eV of VASP's. Its effect on the slabs is untested.", "warnings": ["Nothing tests how far the two crystals would react in time, or whether this interface could be grown. Other faces, endings or oxygen contents can give very different values."], "substrate": {"formula": "BaSe", "space_group": "Fm-3m", "lattice_lengths_A": [6.609, 6.609, 6.609], "face": "(100)", "cells_in_the_ending": 1, "outer_planes_before_relaxing": "BaSe, BaSe at 3.3 Å", "on_the_relaxed_bare_face": "each element's outermost atom lies at a depth of 0.0 Å for Se and 0.0 Å for Ba", "hse06_gap_eV": 2.67, "r2scan_rvv10_gap_without_spin_orbit_coupling_eV": 2.31, "spin_orbit_coupling_included": true, "bare_ionisation_energy_eV": 4.77, "bare_electron_affinity_eV": 2.1}, "film": {"formula": "CsBr", "space_group": "Pm-3m", "lattice_lengths_A": [4.271, 4.271, 4.271], "face": "(110)", "cells_in_the_ending": 1, "outer_planes_before_relaxing": "CsBr, CsBr at 3.0 Å", "on_the_relaxed_bare_face": "each element's outermost atom lies at a depth of 0.0 Å for Br and 0.0 Å for Cs", "note": "The lattice lengths are the unstrained crystal's, and the bare levels the strained film's.", "hse06_gap_eV": 5.57, "r2scan_rvv10_gap_without_spin_orbit_coupling_eV": 5.26, "spin_orbit_coupling_included": true, "bare_ionisation_energy_eV": 6.1, "bare_electron_affinity_eV": 0.53}, "fit": "5 cells of CsBr(110) on 6 of BaSe(100), with [1-1-2] along [01-3], in 131.0 Å² and 132 atoms; the film is strained by +3.8% and −2.1% in the plane and −0.4% along its normal", "values": {"valence_offset_eV": -1.54, "conduction_offset_eV": 1.35, "work_of_separation_J_per_m2": 0.29, "shortest_distance_across_A": 3.51, "interface_dipole_eV": -0.21, "alignment": "straddling (type I), with the lower conduction edge in BaSe and the higher valence edge in BaSe"}, "standard_errors": {}, "definitions": {"valence_offset_eV": "The film's valence edge less the substrate's.", "conduction_offset_eV": "The film's conduction edge less the substrate's.", "work_of_separation_J_per_m2": "The energy to part the interface into two relaxed slabs, with the film still strained.", "shortest_distance_across_A": "The shortest distance between an atom of the substrate and one of the film.", "interface_dipole_eV": "How far joining raises the film's levels against the substrate's, from where a common vacuum level puts them."}, "search": ["the learned potential PET-MAD, with D3's dispersion, relaxed 32 placings, and has a work of separation of 0.28 J/m² for this one", "BaSe ends, before relaxing and in one cell of its face, in BaSe, BaSe at 3.3 Å", "CsBr ends, before relaxing and in one cell of its face, in CsBr, CsBr at 3.0 Å"], "other_endings": [], "bonding": "shortest distance across 3.51 Å (Br–Ba, the film's atom first); contacts within 1.17 times their covalent radii and 0.7 Å of both atoms' shortest: Br–Ba 3.1 per nm² at 3.51–3.54 Å, Cs–Se 4.6 per nm² at 3.64–4.07 Å, Cs–Ba 3.1 per nm² at 3.95–4.20 Å", "structure": {"cell_A": [[4.673, 9.347, 0.0], [-9.347, 9.347, 0.0], [0.0, 0.0, 50.4]], "symbols": "Ba Se Ba Se Ba Se Ba Se Ba Se Ba Se Ba Se Ba Se Ba Se Ba Se Ba Se Ba Se Ba Se Ba Se Ba Se Ba Se Ba Se Ba Se Ba Se Ba Se Ba Se Ba Se Ba Se Ba Se Ba Se Ba Se Ba Se Ba Se Ba Se Ba Se Ba Se Ba Se Ba Se Ba Se Ba Se Ba Se Cs Br Cs Br Cs Br Cs Br Cs Br Cs Br Cs Br Cs Br Cs Br Cs Br Cs Br Cs Br Cs Br Cs Br Cs Br Cs Br Cs Br Cs Br Cs Br Cs Br Cs Br Cs Br Cs Br Cs Br Cs Br Cs Br Cs Br Cs Br Cs Br Cs Br", "substrate_atoms": 72, "positions_from_the_learned_potential_A": [[-2.33, 7.01, 7.69], [-4.67, 4.68, 7.67], [-4.67, 4.68, 10.92], [-2.34, 7.02, 10.93], [-2.34, 7.01, 14.24], [-4.67, 4.67, 14.24], [-4.67, 4.67, 17.55], [-2.34, 7.01, 17.55], [-2.29, 7.0, 20.91], [-0.0, 14.02, 20.77], [-0.03, 14.01, 23.89], [-2.27, 6.86, 24.25], [-2.33, 11.69, 7.69], [-4.67, 9.35, 7.67], [-4.67, 9.35, 10.92], [-2.34, 11.69, 10.93], [-2.34, 11.68, 14.24], [-4.67, 9.35, 14.24], [-4.67, 9.35, 17.55], [-2.34, 11.68, 17.55], [-2.38, 11.68, 20.89], [-4.64, 9.31, 20.89], [-4.59, 9.23, 24.27], [-2.4, 11.78, 24.16], [-7.01, 7.01, 7.69], [-4.67, 14.03, 7.67], [-4.67, 14.03, 10.92], [-7.01, 7.02, 10.93], [-2.34, 16.36, 14.24], [-4.67, 14.02, 14.24], [-4.67, 14.02, 17.55], [-7.01, 7.01, 17.55], [-2.34, 16.35, 20.82], [-4.7, 14.04, 20.9], [-4.75, 14.12, 24.28], [-7.01, 7.02, 24.01], [-7.01, 11.69, 7.69], [0.0, 0.01, 7.67], [-9.34, 9.35, 10.92], [-7.01, 11.69, 10.93], [-7.01, 11.68, 14.24], [0.0, 0.0, 14.24], [0.0, 0.0, 17.55], [-7.01, 11.68, 17.55], [-6.96, 11.67, 20.89], [4.67, 9.34, 20.78], [-9.33, 9.36, 23.9], [-6.95, 11.57, 24.15], [2.34, 7.01, 7.69], [0.0, 4.68, 7.67], [0.0, 4.68, 10.92], [2.34, 7.02, 10.93], [2.34, 7.01, 14.24], [0.0, 4.67, 14.24], [0.0, 4.67, 17.55], [2.34, 7.01, 17.55], [2.29, 7.0, 20.92], [0.02, 4.64, 20.89], [0.03, 4.51, 24.25], [2.27, 7.14, 24.26], [-2.33, 2.34, 7.69], [0.0, 9.35, 7.67], [0.0, 9.35, 10.92], [-2.34, 2.34, 10.93], [2.34, 11.68, 14.24], [0.0, 9.35, 14.24], [0.0, 9.35, 17.55], [-2.34, 2.34, 17.55], [2.33, 11.68, 20.81], [-0.02, 9.37, 20.89], [-0.03, 9.49, 24.25], [2.33, 11.69, 23.99], [1.37, 4.11, 42.72], [-1.91, 5.98, 42.73], [-6.57, 10.66, 39.72], [-0.51, 3.17, 39.73], [1.36, 4.11, 36.7], [-8.45, 9.72, 36.7], [-6.58, 10.65, 33.7], [-0.51, 3.18, 33.7], [1.37, 4.13, 30.67], [-8.53, 9.76, 30.67], [-6.7, 10.77, 27.75], [-0.48, 3.39, 27.54], [-1.44, 9.72, 42.72], [-4.71, 11.59, 42.73], [-0.03, 6.92, 39.72], [-3.32, 8.78, 39.73], [-1.44, 9.72, 36.7], [-1.91, 5.98, 36.7], [-0.04, 6.92, 33.7], [-3.31, 8.79, 33.7], [-1.45, 9.72, 30.68], [-1.91, 6.03, 30.62], [-0.1, 6.96, 27.64], [-3.49, 8.94, 27.56], [-4.24, 15.33, 42.72], [1.83, 7.85, 42.73], [-2.83, 12.53, 39.72], [-6.12, 14.39, 39.73], [-4.24, 15.33, 36.7], [-4.71, 11.59, 36.7], [-2.84, 12.52, 33.7], [-6.11, 14.39, 33.7], [-4.23, 15.29, 30.73], [-4.72, 11.6, 30.68], [-2.7, 12.48, 27.77], [-5.92, 14.27, 27.55], [2.3, 11.59, 42.72], [-0.97, 13.45, 42.73], [3.71, 8.79, 39.72], [0.42, 10.65, 39.73], [2.3, 11.59, 36.7], [1.83, 7.85, 36.7], [3.7, 8.79, 33.7], [0.43, 10.65, 33.7], [2.31, 11.58, 30.6], [1.81, 7.81, 30.63], [3.67, 8.57, 27.72], [0.44, 10.49, 27.53], [-5.18, 7.85, 42.72], [-8.45, 9.72, 42.73], [-3.77, 5.05, 39.72], [-2.38, 16.26, 39.73], [-5.18, 7.85, 36.7], [-0.97, 13.46, 36.7], [-3.78, 5.05, 33.7], [-2.38, 16.26, 33.7], [-5.2, 7.93, 30.73], [-0.88, 13.42, 30.69], [-3.75, 5.25, 27.71], [-2.36, 16.24, 27.91]], "relaxed_positions_A": [[-2.33, 7.01, 7.69], [-4.67, 4.68, 7.67], [-4.67, 4.68, 10.92], [-2.34, 7.02, 10.93], [-2.34, 7.01, 14.24], [-4.67, 4.67, 14.24], [-4.67, 4.67, 17.55], [-2.34, 7.01, 17.55], [-2.29, 7.0, 20.9], [-0.0, 14.02, 20.79], [-0.03, 14.01, 23.9], [-2.27, 6.86, 24.28], [-2.33, 11.69, 7.69], [-4.67, 9.35, 7.67], [-4.67, 9.35, 10.92], [-2.34, 11.69, 10.93], [-2.34, 11.68, 14.24], [-4.67, 9.35, 14.24], [-4.67, 9.35, 17.55], [-2.34, 11.68, 17.55], [-2.38, 11.68, 20.87], [-4.64, 9.31, 20.91], [-4.59, 9.23, 24.24], [-2.4, 11.78, 24.18], [-7.01, 7.01, 7.69], [-4.67, 14.03, 7.67], [-4.67, 14.03, 10.92], [-7.01, 7.02, 10.93], [-2.34, 16.36, 14.24], [-4.67, 14.02, 14.24], [-4.67, 14.02, 17.55], [-7.01, 7.01, 17.55], [-2.34, 16.35, 20.81], [-4.71, 14.04, 20.91], [-4.76, 14.11, 24.26], [-7.02, 7.02, 24.02], [-7.01, 11.69, 7.69], [0.0, 0.01, 7.67], [-9.34, 9.35, 10.92], [-7.01, 11.69, 10.93], [-7.01, 11.68, 14.24], [0.0, 0.0, 14.24], [0.0, 0.0, 17.55], [-7.01, 11.68, 17.55], [-6.96, 11.67, 20.87], [4.67, 9.34, 20.79], [-9.33, 9.36, 23.91], [-6.94, 11.57, 24.17], [2.34, 7.01, 7.69], [0.0, 4.68, 7.67], [0.0, 4.68, 10.92], [2.34, 7.02, 10.93], [2.34, 7.01, 14.24], [0.0, 4.67, 14.24], [0.0, 4.67, 17.55], [2.34, 7.01, 17.55], [2.29, 7.01, 20.9], [0.03, 4.64, 20.91], [0.03, 4.52, 24.24], [2.27, 7.13, 24.28], [-2.33, 2.34, 7.69], [0.0, 9.35, 7.67], [0.0, 9.35, 10.92], [-2.34, 2.34, 10.93], [2.34, 11.68, 14.24], [0.0, 9.35, 14.24], [0.0, 9.35, 17.55], [-2.34, 2.34, 17.55], [2.33, 11.68, 20.81], [-0.03, 9.36, 20.91], [-0.03, 9.48, 24.24], [2.32, 11.68, 24.01], [1.37, 4.12, 42.67], [-1.91, 5.98, 42.68], [-6.57, 10.67, 39.68], [-0.51, 3.18, 39.68], [1.36, 4.12, 36.66], [-8.45, 9.72, 36.66], [-6.58, 10.66, 33.65], [-0.5, 3.18, 33.65], [1.37, 4.13, 30.62], [-8.52, 9.76, 30.67], [-6.7, 10.75, 27.72], [-0.49, 3.39, 27.56], [-1.44, 9.72, 42.67], [-4.71, 11.59, 42.68], [-0.03, 6.93, 39.68], [-3.32, 8.79, 39.68], [-1.44, 9.72, 36.66], [-1.91, 5.99, 36.66], [-0.04, 6.92, 33.65], [-3.31, 8.79, 33.65], [-1.45, 9.72, 30.63], [-1.91, 6.03, 30.63], [-0.09, 6.96, 27.6], [-3.49, 8.95, 27.59], [-4.24, 15.33, 42.67], [1.83, 7.85, 42.68], [-2.83, 12.54, 39.68], [-6.12, 14.39, 39.68], [-4.24, 15.33, 36.66], [-4.71, 11.59, 36.66], [-2.84, 12.53, 33.65], [-6.11, 14.4, 33.65], [-4.23, 15.28, 30.69], [-4.72, 11.6, 30.7], [-2.72, 12.47, 27.74], [-5.93, 14.26, 27.58], [2.3, 11.59, 42.67], [-0.97, 13.46, 42.68], [3.71, 8.8, 39.68], [0.42, 10.65, 39.68], [2.3, 11.59, 36.66], [1.83, 7.86, 36.66], [3.7, 8.79, 33.65], [0.43, 10.66, 33.65], [2.31, 11.59, 30.56], [1.82, 7.82, 30.63], [3.68, 8.56, 27.68], [0.44, 10.5, 27.56], [-5.18, 7.86, 42.67], [-8.45, 9.72, 42.68], [-3.76, 5.06, 39.68], [-2.38, 16.26, 39.68], [-5.18, 7.86, 36.66], [-0.97, 13.46, 36.66], [-3.78, 5.05, 33.65], [-2.37, 16.27, 33.65], [-5.2, 7.92, 30.68], [-0.89, 13.42, 30.68], [-3.75, 5.25, 27.69], [-2.36, 16.24, 27.91]], "largest_force_eV_per_A": 0.051}, "run_times": ["structure search with the learned potential PET-MAD and D3 (132 atoms): 61 s on 16 vCPUs (AMD EPYC).", "r²SCAN+rVV10 potentials and edges of a bulk crystal in our DFT code, 2 runs (2 atoms): 4 to 7 s each on 16 vCPUs (Intel Xeon).", "HSE06 band edges of a bulk crystal in our DFT code, 2 runs (2 atoms): 6 s each on 16 vCPUs (AMD EPYC).", "r²SCAN+rVV10 relaxation of a slab in our DFT code, 3 runs (60 to 132 atoms): 59 to 554 s each on 16 vCPUs (Intel Xeon).", "r²SCAN+rVV10 single point of a slab in our DFT code, 3 runs (60 to 132 atoms): 26 to 148 s each on 16 vCPUs (Intel Xeon)."]}